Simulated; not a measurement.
{"formula": "Y3PdGa5", "space_group": "P-62m", "property": "orbital make-up of the electronic states", "method": {"name": "r²SCAN, with Löwdin's projections of the states", "program": "our DFT code", "known_error": "In our tests on 61 crystals, our DFT code and VASP agreed within 0.05 eV on a centre and 1 point on a share nine times in ten, but another choice of orbitals often changes a share by 10 to 60% of itself, and typically moves a centre by 0.1 eV, or by 0.3 for an early metal's d and 0.7 for a metal's p."}, "notes": ["Our DFT code projects the states on free atoms' orbitals, made orthogonal by Löwdin's method, and our own script averages over energy, so counts and shares are approximate.", "A shell's centre is the mean energy of the middle 80% of its filled states, over all its element's atoms, and its marks are the means around their 10% and 90% points. Its count includes its share of the bonds, so a formally empty shell has one too.", "Energies are from the Fermi level, and states are counted down to −12 eV, or −17 for Y 4d, Ga 4s and Ga 4p. A shell may have gaps between its marks, so its centre is a mean and needn't be a level. Weight in a distant band can pull a mark far out, and the centre too.", "Densities of states are of both spins, and are converged to about 5%, except beside narrow peaks and in dips. Those at the Fermi level are averaged over about 0.1 eV, so beside a steep edge they take in its tail.", "The rest of the states lies in shells that aren't named, such as most elements' outer s, or in no orbital, as between the atoms. Most metals' empty p shells aren't projected on, so their neighbours' counts and shares take in part of that weight.", "The d shell of Y is wide enough to take in part of the neighbours' states, so its weight in the filled states and at the Fermi level can be too high."], "values": {"filled_shells": {"Y 4d": {"electrons_per_atom": 2.1, "centre_eV": -2.4, "lower_mark_eV": -6.8, "upper_mark_eV": -0.6}, "Pd 4d": {"electrons_per_atom": 9.2, "centre_eV": -3.79, "lower_mark_eV": -4.9, "upper_mark_eV": -2.6}, "Ga 4s": {"electrons_per_atom": 1.0, "centre_eV": -6.86, "lower_mark_eV": -9.2, "upper_mark_eV": -3.1}, "Ga 4p": {"electrons_per_atom": 2.3, "centre_eV": -2.87, "lower_mark_eV": -7.2, "upper_mark_eV": -0.9}}, "states_at_the_fermi_level_per_eV_per_atom": 0.26, "mean_states_per_eV_per_atom_in_ranges_from_the_fermi_level": {"−1.5 to 0 eV": 0.53, "−0.3 to 0 eV": 0.22, "0 to 0.3 eV": 0.27, "0 to 1.5 eV": 0.38}, "shares_at_the_fermi_level_percent": {"Y 4d": 60, "Ga 4p": 28, "Pd 4d": 4, "Ga 4s": 3, "the rest": 6}, "states_at_the_fermi_level_per_eV_per_atom_of_its_element": {"Y 4d": 0.48, "Pd 4d": 0.084, "Ga 4s": 0.013, "Ga 4p": 0.13}}, "structure": {"cell": {"a": 6.918, "c": 4.283}, "sites": [["Y", "3f", 0.4158, 0, 0], ["Pd", "1a", 0, 0, 0], ["Ga", "2d", "1/3", "2/3", 0.5], ["Ga", "3g", 0.7591, 0, 0.5]], "relaxed_in": "r²SCAN", "starting_structure": "a guess, made by putting other elements into another crystal's structure, and relaxing or resizing it with learned potentials"}, "ground_state": {"method": "r²SCAN", "program": "our DFT code", "energy_above_hull_meV_per_atom": 2, "magnetic_order": "none"}, "notes_on_the_results": {"notes": ["Within 1.5 eV of the Fermi level the density of states, per eV and atom and averaged over about 0.1 eV, is highest (1.17) at −1.20 eV. It stays above half of that from −1.48 to −0.93 eV. Within 1.5 eV of the Fermi level it is lowest (0.19) at −0.25 eV."]}, "run_times": {"this_property": ["Our DFT code, r²SCAN single point with density of states (9 atoms, 288 k-points, 1,815-point k-mesh for the density of states): 61 s on 4 vCPUs (AMD EPYC)."]}}